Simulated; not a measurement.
{"property": "ideal shear strength", "host": "ZrO2", "host_structure": "polar orthorhombic", "load": "shear on (1 1 0) along [0 0 1]", "series": ["Ideal strengths of polar orthorhombic ZrO2", "The ideal strength of polar orthorhombic crystals in shear on (1 1 0) along [0 0 1]"], "definition": "The crystal's (1 1 0) planes, whose normal is z, are sheared evenly towards [0 0 1], which is x, with its atoms and the other five stresses relaxed. The ideal strength is the first peak of the true stress against the engineering strain, along a path that keeps the cell's periodicity and the symmetry that the load leaves. It is an upper bound for a crystal with no defects, and real ones usually fail far below it.", "method": "r²SCAN, PBEsol and RPBE each relaxed the crystal and followed its own path, in VASP 6.6.1 (a patched build), in a cell of 12 atoms with 128 k-points and Gaussian smearing of 0.07 eV. All values are from plane waves to 600 eV and the PAW datasets Zr_sv_GW and O_GW_new. Stresses were corrected for the basis's Pulay stress. An optimiser of ours relaxed whatever the load's symmetry leaves free, until what was left should change the stress by about 1% or 0.02 GPa, though a point, even the peak, can be some 6% high where the crystal is about to give way. The highest point was then nudged, within that symmetry, and relaxed again more tightly. A fall of under 2% or 0.03 GPa isn't counted as a peak. The peak is the highest calculated point, so its strain can be off by half a step, and its stress can be about 2% low. HSE06 is a single point at r²SCAN's peak, on 27 k-points. Its stress is the slope of its energy along that path, with r²SCAN's change to the finer mesh added, so it only estimates its own peak. The runs had no spin. r²SCAN's path was tested near its highest stress, and further back if it was unstable there. The test took the phonons by finite displacements (Phonopy), at Γ alone, and long waves in every direction from the elastic constants under that stress. It misses instabilities at other wavevectors, and any that has healed by that strain. Wavevectors are in the conventional cell's reciprocal vectors. Gaps are those on the k-mesh. There is no spin–orbit coupling, zero-point motion or temperature.", "known_errors": "On the cases calculated so far, the main method missed its check against published measurements, most of them taken from abstracts or at second hand: a crystal's lowest limit in shear differed from the stress at an indenter's first pop-in by 38% (1.9 GPa) at the median of 22 crystals, and was the higher in 12, and the order was right in 83% of the pairs whose measurements differ by over 30%. In a sample of cases, a finer k-mesh with less smearing moved most peaks by under 1%, but several metals' by up to 7%. Where a curve pauses, the mesh can also decide whether that pause counts as the first peak, and so change the value severalfold. Single points in a second code, our DFT code, on the same structures gave most peak stresses within 2%, and all over 1 GPa within 6%. Where PBEsol's peak was estimated in the same way as HSE06's, as a test, it missed that functional's own by 1% at the median, but by over 10% in a few cases.", "doubts": ["Some of these results are doubtful; see the notes after them."], "peak_stress_GPa": {"r2SCAN": 5.61, "PBEsol": 6.07, "RPBE": 1.69, "HSE06": 5.4}, "agreement": "The methods span 4.38 GPa, or 93% of their mean size.", "strain_at_the_peak_percent": {"r2SCAN": 7.9, "PBEsol": 8.8, "RPBE": 3.5}, "how_the_path_ends": {"r2SCAN": "The stress falls steeply or the crystal gives way between the peak and a strain of 8.3%.", "PBEsol": "The stress falls steeply or the crystal gives way between the peak and a strain of 9.2%.", "RPBE": "The stress falls steeply or the crystal gives way between the peak and a strain of 3.9%."}, "earlier_instability": "In r²SCAN no tested phonon or long wave is clearly unstable at a strain of 7.9%, where the stress is 100% of its highest.", "peak_stress_over_modulus_under_this_load_r2SCAN": 0.066, "unstrained_crystal": {"space_group": "Pca2_1 (29)", "conventional_cell_to_which_the_indices_refer": {"r2SCAN": {"a_ang": 5.286, "b_ang": 5.073, "c_ang": 5.098}, "PBEsol": {"a_ang": 5.258, "b_ang": 5.052, "c_ang": 5.072}, "RPBE": {"a_ang": 5.388, "b_ang": 5.129, "c_ang": 5.166}}, "modulus_under_this_load_from_the_elastic_constants_r2SCAN_GPa": 85, "the_same_from_a_parabola_through_the_path's_first_three_points_r2SCAN_GPa": 86, "structure_r2SCAN": {"cell_ang": [[0.0, 3.814, 3.66], [0.0, -3.512, 3.66], [5.098, 0.0, 0.0]], "atoms_ang": ["Zr 1.270 -0.819 1.087", "Zr 3.819 1.121 6.233", "Zr 1.270 -0.553 4.627", "Zr 3.819 0.854 2.693", "O 0.549 1.157 1.588", "O 3.098 -0.856 5.732", "O 0.549 0.028 6.581", "O 3.098 0.273 0.739", "O 0.001 -1.008 2.804", "O 2.551 1.309 4.516", "O 0.001 1.154 4.367", "O 2.551 -0.853 2.953"]}}, "path_r2SCAN": {"columns": ["strain_percent", "stress_GPa", "energy_meV_per_atom", "volume_change_percent", "strain_along_z_percent", "the_Zr–O_bond_that_stretches_most_ang", "gap_eV"], "rows": ["0.0 | 0.0 | 0.0 | 0.0 | 0.0 | 2.267 | 4.39", "1.4 | 1.19 | 0.6 | 0.0 | 0.0 | 2.285 | 4.39", "3.5 | 2.93 | 3.7 | 0.1 | 0.0 | 2.319 | 4.36", "5.2 | 4.26 | 8.2 | 0.3 | 0.1 | 2.357 | 4.33", "6.1 | 4.83 | 11.0 | 0.4 | 0.1 | 2.382 | 4.32", "7.0 | 5.32 | 14.1 | 0.5 | 0.1 | 2.412 | 4.31", "7.9 | 5.61 | 17.6 | 0.8 | 0.2 | 2.462 | 4.32", "8.3 | 5.35 | 19.3 | 1.1 | 0.3 | 2.521 | 4.36"]}, "tests_of_stability_r2SCAN": {"columns": ["strain_percent", "lowest_phonon", "stiffness_of_the_softest_long_wave_GPa"], "rows": ["7.9 | 2.40 THz at Γ | 5.6"]}, "path_PBEsol_strain_percent_and_stress_GPa": "0.0 0.0; 1.4 1.17; 3.5 2.88; 5.2 4.21; 6.1 4.82; 7.0 5.38; 8.8 6.07; 9.2 5.81", "path_RPBE_strain_percent_and_stress_GPa": "0.0 0.0; 1.4 0.83; 2.4 1.38; 3.0 1.6; 3.5 1.69", "at_the_highest_stress_r2SCAN": {"space_group": "P1 (1)", "stresses_xx_yy_zz_yz_xz_xy_GPa_tension_positive": [0.0, 0.0, 0.0, 0.01, 5.61, 0.0], "bonds_in_the_cell_with_their_lengths_unstrained_and_here_ang": ["1 Zr–O: 2.27 to 2.46", "1 Zr–O: 2.26 to 2.41", "1 Zr–O: 2.27 to 2.38", "1 Zr–O: 2.13 to 2.18", "2 Zr–O: 2.16 to 2.21", "1 O–O: 2.56 to 2.60", "1 Zr–O: 2.04 to 2.07", "20 more sets", "1 Zr–O: 2.14 to 2.09", "1 Zr–O: 2.13 to 2.08", "1 Zr–O: 2.16 to 2.09"], "structure": {"cell_ang": [[0.313, 3.826, 3.667], [0.266, -3.522, 3.667], [5.113, 0.0, 0.0]], "atoms_ang": ["Zr 1.397 -0.803 1.017", "Zr 4.327 1.152 6.224", "Zr 1.664 -0.555 4.671", "Zr 4.066 0.860 2.709", "O 0.656 1.171 1.539", "O 3.487 -0.857 5.837", "O 0.999 0.002 6.627", "O 3.155 0.337 0.768", "O 0.225 -1.033 2.731", "O 2.949 1.304 4.573", "O 0.378 1.085 4.345", "O 2.810 -0.843 2.964"]}}, "gaps_there_on_HSE06's_mesh_eV": {"HSE06": 5.44, "r2SCAN": 4.34}, "notes_on_the_results": {"doubts": ["The functionals peak at very different strains, so they may not fail in the same way."]}, "run_times": ["r²SCAN relaxation of the crystal, in VASP (12 atoms): 306 s on 32 vCPUs (AMD EPYC).", "r²SCAN relaxations along the path, in VASP, 2 runs (12 atoms): 1,349 to 1,469 s each on 32 vCPUs (AMD EPYC, Intel Xeon).", "HSE06 single point at the peak, in VASP (12 atoms): 1,167 s on 32 vCPUs (AMD EPYC).", "r²SCAN single point at the peak, in VASP (12 atoms): 32 s on 32 vCPUs (AMD EPYC).", "r²SCAN phonons and stiffness of the unstrained crystal, in VASP (24 atoms): 2,565 s on 32 vCPUs (AMD EPYC).", "r²SCAN phonons and stiffness of the strained crystal, in VASP (12 atoms): 3,409 s on 32 vCPUs (AMD EPYC).", "PBEsol relaxation of the crystal, in VASP (12 atoms): 161 s on 32 vCPUs (AMD EPYC).", "PBEsol relaxations along the path, in VASP, 2 runs (12 atoms): 518 to 1,245 s each on 32 vCPUs (AMD EPYC, Intel Xeon).", "RPBE relaxation of the crystal, in VASP (12 atoms): 221 s on 32 vCPUs (AMD EPYC).", "RPBE relaxations along the path, in VASP, 2 runs (12 atoms): 623 to 1,320 s each on 32 vCPUs (AMD EPYC, Intel Xeon)."]}